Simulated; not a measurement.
{"formula": "Rb3NaIrO4", "space_group": "C2/c", "property": "Bader charges", "method": {"name": "r²SCAN, with Bader's analysis of the density", "program": "our DFT code", "known_error": "In our tests on over 100 crystals, our DFT code's and VASP's mean charges of an element differed by 0.01 e in the median, and by about 0.3 e at most, in perchlorates, where our DFT code's match a calculation with all the electrons."}, "notes": ["A Bader charge is not an oxidation state: in a salt it's usually smaller, and in an alloy it also counts how the atoms share the space.", "Our own script averages the atoms' charges, and gives any maximum of the density on a bond between two like atoms of a non-metal or metalloid to those atoms.", "The values leave out spin–orbit coupling.", "The remaining notes are on the crystal's structure and ground state.", "With spin–orbit coupling a gap in r²SCAN is usually too narrow, so it needn't be nearer the real one than the gap without.", "The magnetic orders were compared without spin–orbit coupling, which is strong on Ir, and can change which is lowest.", "r²SCAN can choose the wrong magnetic order, or give one to a crystal that really has none."], "caution": "The crystal's structure or ground state is in some doubt; see the notes after the results.", "structure": {"cell": {"a": 10.352, "b": 10.65, "c": 6.807, "beta": 94.34}, "sites": [["Rb", "4e", 0, 0.0991, 0.25], ["Rb", "8f", 0.1599, 0.4302, 0.407], ["Na", "4e", 0, 0.7789, 0.25], ["Ir", "4c", 0.25, 0.25, 0], ["O", "8f", 0.0844, 0.3271, 0.0198], ["O", "8f", 0.1647, 0.103, 0.8929]], "relaxed_in": "r²SCAN", "starting_structure": "a guess, made by putting other elements into another crystal's structure, and relaxing or resizing it with learned potentials"}, "values": {"mean_charges_e": {"Rb": 0.83, "Na": 0.86, "Ir": 1.31, "O": -1.17}, "mean_basin_volumes_Å3": {"Rb": 27.8, "Na": 9.5, "Ir": 23.6, "O": 17.4}}, "ground_state": {"method": "r²SCAN", "program": "our DFT code", "energy_above_hull_meV_per_atom": 2, "magnetic_order": "antiferromagnetic"}, "notes_on_the_results": {"notes": ["The remaining notes are on the crystal's structure and ground state.", "Without a U, the gap in r²SCAN of a compound with moments on an open d shell can be several times too narrow."]}, "run_times": {"this_property": ["Our DFT code, r²SCAN single point with Bader charges (18 atoms, 120 k-points, spin-polarised): 39 s on 16 vCPUs (AMD EPYC)."]}}